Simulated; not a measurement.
{"material": "P6₃/mmc BN(0001) on C2/m Y₂Si₂O₇(110)", "family": "junctions of semiconductors and insulators", "design": {"substrate": "Y2Si2O7", "film": "BN", "fit": 1}, "method": "One abrupt interface between two stoichiometric slabs in vacuum, at 0 K, with the film strained to the substrate. Indices are on the axes of each space group's standard setting. Each crystal was relaxed beforehand in r²SCAN+rVV10 in VASP. The learned potential PET-MAD ranked its faces and endings, and with D3 chose the arrangement, and but for magnetic metals and some other magnets set the film's thinning and inner displacements and each slab's far face, which DFT holds as they are. r²SCAN+rVV10 in our DFT code (PAW, 480 eV, dipole correction) relaxed up to 6 Å on each side of the interface, and the same atoms of each slab alone, for up to three pairs of endings. The values are those of the pair with the highest work of separation less the cost of its two cuts, which is the potential's less what the bare slabs gain in DFT. Band edges are those of the unstrained bulk crystals in HSE06, plus any spin–orbit shift from r²SCAN in VASP, lined up by the atoms' potentials in each slab's middle, and followed to the interface along any field there.", "check_against_measurements": {"summary": "The valence offsets were compared with published measurements on 103 pairs, whatever face was measured, and the conduction offsets on 40, many of them derived from measured gaps. They were 0.91 and 0.93 eV off (root mean square). Half of the valence offsets were within 0.38 eV, but 19 missed by over 1 eV, and the worst by 3.9 eV. Sorted afterwards, those with a face that is said to be made neutral by a partly filled plane, or with a warning of a field, did no better than predicting no change, and those with a gap of over 6 eV were about 1.2 eV off. The work and the dipole are unchecked. About a fifth of the library was added after this comparison: most of its magnets, ordered alloys and semimetals, every crystal of over 24 atoms, and those with Pr, Nd or a noble gas.", "properties": {"valence offset": {"bar": "missed, with a mean error in a change of 0.92 eV, against a bar of 0.35 and 1.76 for predicting no change", "least_change_taken_as_resolved": "0.95 eV"}, "conduction offset": {"bar": "missed, with a mean error in a change of 0.70 eV, against a bar of 0.35 and 1.42 for predicting no change", "least_change_taken_as_resolved": "0.95 eV"}}}, "warnings": ["Nothing tests how far the two crystals would react in time, or whether this interface could be grown. Other faces, endings or oxygen contents can give very different values."], "substrate": {"formula": "Y2Si2O7", "space_group": "C2/m", "lattice_lengths_A": [6.876, 8.965, 4.718], "face": "(110)", "cells_in_the_ending": 1, "outer_planes_before_relaxing": "O₂, Y at 0.4 Å, Si at 0.9 Å, O at 1.6 Å", "on_the_relaxed_bare_face": "each element's outermost atom lies at a depth of 0.0 Å for O, 0.6 Å for Y and 0.9 Å for Si", "hse06_gap_eV": 6.62, "r2scan_rvv10_gap_without_spin_orbit_coupling_eV": 5.37, "spin_orbit_coupling_included": true, "bare_ionisation_energy_eV": 7.84, "bare_electron_affinity_eV": 1.22}, "film": {"formula": "BN", "space_group": "P6_3/mmc", "lattice_lengths_A": [2.502, 2.502, 6.471], "face": "(0001)", "cells_in_the_ending": 1, "outer_planes_before_relaxing": "BN, BN at 3.2 Å", "on_the_relaxed_bare_face": "each element's outermost atom lies at a depth of 0.0 Å for N and 0.0 Å for B", "note": "The lattice lengths are the unstrained crystal's, and the bare levels the strained film's.", "hse06_gap_eV": 5.52, "r2scan_rvv10_gap_without_spin_orbit_coupling_eV": 4.72, "spin_orbit_coupling_included": false, "bare_ionisation_energy_eV": 7.18, "bare_electron_affinity_eV": 1.67}, "fit": "9 cells of BN(0001) on 2 of Y₂Si₂O₇(110), with [4-510] along [1-12], in 52.9 Å² and 196 atoms; the film is strained by +4.6% and +3.6% in the plane and +0.4% along its normal", "values": {"valence_offset_eV": 0.29, "conduction_offset_eV": -0.81, "work_of_separation_J_per_m2": 0.37, "shortest_distance_across_A": 2.72, "interface_dipole_eV": -0.37, "alignment": "straddling (type I), with the lower conduction edge in BN and the higher valence edge in BN"}, "standard_errors": {}, "definitions": {"valence_offset_eV": "The film's valence edge less the substrate's.", "conduction_offset_eV": "The film's conduction edge less the substrate's.", "work_of_separation_J_per_m2": "The energy to part the interface into two relaxed slabs, with the film still strained.", "shortest_distance_across_A": "The shortest distance between an atom of the substrate and one of the film.", "interface_dipole_eV": "How far joining raises the film's levels against the substrate's, from where a common vacuum level puts them."}, "search": ["the learned potential PET-MAD, with D3's dispersion, relaxed 32 placings, and has a work of separation of 0.29 J/m² for this one", "Y₂Si₂O₇ ends, before relaxing and in one cell of its face, in O₂, Y at 0.4 Å, Si at 0.9 Å, O at 1.6 Å", "BN ends, before relaxing and in one cell of its face, in BN, BN at 3.2 Å"], "other_endings": [], "bonding": "shortest distance across 2.72 Å (B–O, the film's atom first); contacts within 1.17 times their covalent radii and 0.7 Å of both atoms' shortest: none", "structure": {"cell_A": [[4.019, 5.606, 0.0], [-5.417, 5.606, 0.0], [0.0, 0.0, 53.76]], "symbols": "O O Y Si O O O Si Y O O O O Y Si O O O Si Y O O O O Y Si O O O Si Y O O O O Y Si O O O Si Y O O O O Y Si O O O Si Y O O O O Y Si O O O Si Y O O O O Y Si O O O Si Y O O O O Y Si O O O Si Y O O B N B N B N B N B N B N B N B N B N B N B N B N B N B N B N B N B N B N B N B N B N B N B N B N B N B N B N B N B N B N B N B N B N B N B N B N B N B N B N B N B N B N B N B N B N B N B N B N B N B N B N B N B N B N", "substrate_atoms": 88, "positions_from_the_learned_potential_A": [[-2.58, 6.01, 7.14], [-0.39, 2.73, 6.88], [1.14, 4.12, 7.49], [-1.92, 7.31, 7.82], [-3.05, 8.29, 8.55], [-0.96, 6.79, 9.08], [0.44, 4.53, 9.49], [-5.15, 5.72, 10.2], [1.89, 3.09, 10.7], [3.04, 5.03, 10.99], [-4.24, 6.63, 11.2], [-2.08, 7.97, 12.35], [0.75, 4.02, 12.38], [-2.8, 5.89, 12.77], [-1.15, 8.97, 13.25], [-2.08, 10.11, 13.95], [0.26, 2.48, 14.42], [-3.52, 6.06, 14.89], [0.98, 1.6, 15.6], [2.62, 4.67, 16.07], [-0.92, 6.55, 16.47], [-3.52, 8.2, 16.5], [-1.38, 9.53, 17.73], [1.45, 5.58, 17.76], [-2.1, 7.45, 18.16], [0.25, 4.93, 18.63], [0.02, 0.46, 19.34], [0.96, 4.04, 19.8], [-2.82, 7.62, 20.27], [1.68, 3.16, 20.98], [-1.4, 6.24, 21.45], [0.48, 2.51, 21.85], [2.6, 4.16, 21.88], [0.03, 5.51, 23.03], [-2.52, 7.11, 23.22], [-1.35, 9.04, 23.53], [-3.75, 6.4, 24.0], [0.78, 1.96, 24.74], [1.48, 5.31, 25.12], [-1.82, 9.46, 25.64], [2.44, 4.8, 26.36], [0.1, 2.36, 26.75], [1.65, 3.75, 27.3], [-1.67, 6.11, 27.05], [2.14, 6.01, 7.14], [-1.09, 8.33, 6.88], [-3.58, 4.12, 7.49], [-1.22, 1.7, 7.82], [-2.35, 2.68, 8.55], [-0.27, 1.18, 9.08], [-4.28, 4.53, 9.49], [-0.44, 5.72, 10.2], [-2.83, 3.09, 10.7], [-1.68, 5.03, 10.99], [0.48, 6.63, 11.2], [-1.38, 2.36, 12.35], [0.05, 9.62, 12.38], [1.92, 5.89, 12.77], [-0.45, 3.36, 13.25], [-1.38, 4.51, 13.95], [-0.44, 8.09, 14.42], [1.2, 6.06, 14.89], [0.28, 7.2, 15.6], [-2.1, 4.67, 16.07], [-0.22, 0.94, 16.47], [1.2, 8.2, 16.5], [-0.68, 3.93, 17.73], [-3.27, 5.58, 17.76], [-1.4, 1.85, 18.16], [-4.47, 4.93, 18.63], [-0.68, 6.07, 19.34], [-3.76, 4.04, 19.8], [1.9, 7.62, 20.27], [-3.04, 3.16, 20.98], [3.32, 6.24, 21.45], [-0.22, 8.11, 21.85], [-2.12, 4.16, 21.88], [-4.67, 5.51, 22.99], [2.19, 7.1, 23.25], [-0.66, 3.43, 23.54], [0.95, 6.41, 24.03], [0.07, 7.58, 24.77], [-3.21, 5.28, 25.07], [-1.13, 3.8, 25.69], [-2.29, 4.79, 26.36], [-0.68, 8.0, 26.78], [-3.15, 3.8, 27.31], [3.09, 6.1, 27.07], [1.18, 6.34, 46.88], [-0.27, 6.76, 46.88], [-0.26, 6.78, 43.49], [1.19, 6.36, 43.49], [1.19, 6.35, 40.06], [-0.26, 6.77, 40.06], [-0.26, 6.77, 36.81], [1.19, 6.35, 36.81], [1.19, 6.35, 33.39], [-0.26, 6.76, 33.39], [-0.26, 6.77, 30.0], [1.19, 6.37, 30.01], [-0.63, 8.21, 46.88], [-2.08, 8.63, 46.88], [-2.06, 8.65, 43.49], [-0.61, 8.23, 43.49], [-0.62, 8.22, 40.06], [-2.06, 8.63, 40.06], [-2.07, 8.64, 36.81], [-0.62, 8.22, 36.81], [-0.62, 8.22, 33.39], [-2.07, 8.63, 33.39], [-2.07, 8.66, 29.99], [-0.62, 8.24, 29.89], [-2.11, 3.23, 46.88], [0.46, 9.25, 46.88], [-3.54, 3.66, 43.49], [-2.09, 3.25, 43.49], [-2.09, 3.24, 40.06], [0.48, 9.26, 40.06], [0.47, 9.26, 36.81], [-2.09, 3.24, 36.81], [-2.09, 3.24, 33.39], [0.47, 9.26, 33.39], [-3.52, 3.68, 29.95], [-2.08, 3.26, 30.04], [2.98, 4.48, 46.88], [1.53, 4.89, 46.88], [1.55, 4.91, 43.49], [3.0, 4.5, 43.49], [3.0, 4.48, 40.06], [1.55, 4.9, 40.06], [1.54, 4.9, 36.81], [2.99, 4.48, 36.81], [2.99, 4.48, 33.39], [1.54, 4.9, 33.39], [1.55, 4.92, 30.02], [3.0, 4.5, 30.03], [-3.91, 5.1, 46.88], [-1.34, 11.12, 46.88], [-5.34, 5.53, 43.49], [-3.89, 5.12, 43.49], [-3.9, 5.11, 40.06], [-1.33, 11.13, 40.06], [-1.33, 11.13, 36.81], [-3.9, 5.11, 36.81], [-3.9, 5.11, 33.39], [-1.33, 11.12, 33.39], [-5.34, 5.54, 30.0], [-3.89, 5.13, 30.01], [-1.37, 5.72, 46.88], [-2.82, 6.14, 46.88], [-2.8, 6.16, 43.49], [-1.35, 5.74, 43.49], [-1.35, 5.73, 40.06], [-2.8, 6.14, 40.06], [-2.81, 6.14, 36.81], [-1.36, 5.73, 36.81], [-1.36, 5.73, 33.39], [-2.81, 6.14, 33.39], [-2.8, 6.16, 30.03], [-1.35, 5.75, 30.07], [-0.3, 1.36, 46.88], [2.27, 7.38, 46.88], [-1.73, 1.8, 43.49], [-0.28, 1.38, 43.49], [-0.28, 1.37, 40.06], [2.28, 7.39, 40.06], [2.28, 7.39, 36.81], [-0.29, 1.37, 36.81], [-0.29, 1.37, 33.39], [2.28, 7.39, 33.39], [-1.74, 1.81, 30.02], [-0.28, 1.4, 30.0], [-3.17, 7.59, 46.88], [0.79, 2.4, 46.88], [0.81, 2.42, 43.49], [-3.16, 7.61, 43.49], [-3.16, 7.6, 40.06], [0.81, 2.41, 40.06], [0.8, 2.41, 36.81], [-3.16, 7.6, 36.81], [-3.16, 7.6, 33.39], [0.8, 2.4, 33.39], [0.82, 2.43, 30.05], [-3.16, 7.62, 30.03], [0.44, 3.85, 46.88], [-1.01, 4.27, 46.88], [-0.99, 4.29, 43.49], [0.46, 3.87, 43.49], [0.45, 3.86, 40.06], [-1.0, 4.28, 40.06], [-1.0, 4.28, 36.81], [0.45, 3.86, 36.81], [0.45, 3.86, 33.39], [-1.0, 4.27, 33.39], [-1.0, 4.3, 30.07], [0.45, 3.88, 30.06]], "relaxed_positions_A": [[-2.58, 6.01, 7.14], [-0.39, 2.73, 6.88], [1.14, 4.12, 7.49], [-1.92, 7.31, 7.82], [-3.05, 8.29, 8.55], [-0.96, 6.79, 9.08], [0.44, 4.53, 9.49], [-5.15, 5.72, 10.2], [1.89, 3.09, 10.7], [3.04, 5.03, 10.99], [-4.24, 6.63, 11.2], [-2.08, 7.97, 12.35], [0.75, 4.02, 12.38], [-2.8, 5.89, 12.77], [-1.15, 8.97, 13.25], [-2.08, 10.11, 13.95], [0.26, 2.48, 14.42], [-3.52, 6.06, 14.89], [0.98, 1.6, 15.6], [2.62, 4.67, 16.07], [-0.92, 6.55, 16.47], [-3.52, 8.2, 16.5], [-1.38, 9.53, 17.73], [1.45, 5.58, 17.76], [-2.1, 7.45, 18.16], [0.25, 4.93, 18.63], [0.02, 0.46, 19.34], [0.96, 4.04, 19.8], [-2.82, 7.62, 20.27], [1.68, 3.16, 20.98], [-1.4, 6.24, 21.45], [0.48, 2.51, 21.85], [2.6, 4.16, 21.88], [0.03, 5.5, 23.01], [-2.52, 7.11, 23.23], [-1.35, 9.04, 23.52], [-3.75, 6.39, 24.0], [0.79, 1.95, 24.76], [1.48, 5.28, 25.09], [-1.81, 9.45, 25.65], [2.44, 4.79, 26.34], [0.09, 2.35, 26.77], [1.64, 3.75, 27.29], [-1.71, 6.1, 27.03], [2.14, 6.01, 7.14], [-1.09, 8.33, 6.88], [-3.58, 4.12, 7.49], [-1.22, 1.7, 7.82], [-2.35, 2.68, 8.55], [-0.27, 1.18, 9.08], [-4.28, 4.53, 9.49], [-0.44, 5.72, 10.2], [-2.83, 3.09, 10.7], [-1.68, 5.03, 10.99], [0.48, 6.63, 11.2], [-1.38, 2.36, 12.35], [0.05, 9.62, 12.38], [1.92, 5.89, 12.77], [-0.45, 3.36, 13.25], [-1.38, 4.51, 13.95], [-0.44, 8.09, 14.42], [1.2, 6.06, 14.89], [0.28, 7.2, 15.6], [-2.1, 4.67, 16.07], [-0.22, 0.94, 16.47], [1.2, 8.2, 16.5], [-0.68, 3.93, 17.73], [-3.27, 5.58, 17.76], [-1.4, 1.85, 18.16], [-4.47, 4.93, 18.63], [-0.68, 6.07, 19.34], [-3.76, 4.04, 19.8], [1.9, 7.62, 20.27], [-3.04, 3.16, 20.98], [3.32, 6.24, 21.45], [-0.22, 8.11, 21.85], [-2.12, 4.16, 21.88], [-4.68, 5.51, 22.99], [2.19, 7.11, 23.24], [-0.66, 3.43, 23.54], [0.95, 6.4, 24.02], [0.07, 7.57, 24.77], [-3.2, 5.25, 25.04], [-1.12, 3.8, 25.7], [-2.3, 4.78, 26.34], [-0.68, 7.99, 26.78], [-3.16, 3.79, 27.29], [3.06, 6.09, 27.06], [1.18, 6.35, 46.64], [-0.27, 6.76, 46.64], [-0.25, 6.78, 43.25], [1.2, 6.37, 43.25], [1.19, 6.36, 39.82], [-0.26, 6.77, 39.82], [-0.26, 6.77, 36.57], [1.19, 6.36, 36.57], [1.2, 6.34, 33.32], [-0.25, 6.76, 33.32], [-0.25, 6.76, 30.03], [1.21, 6.36, 30.04], [-0.63, 8.22, 46.64], [-2.08, 8.63, 46.64], [-2.06, 8.65, 43.25], [-0.61, 8.24, 43.25], [-0.61, 8.23, 39.82], [-2.06, 8.64, 39.82], [-2.07, 8.64, 36.57], [-0.62, 8.23, 36.57], [-0.61, 8.21, 33.32], [-2.06, 8.62, 33.33], [-2.06, 8.65, 30.02], [-0.6, 8.22, 29.93], [-2.1, 3.24, 46.64], [0.47, 9.26, 46.64], [-3.53, 3.67, 43.25], [-2.08, 3.26, 43.25], [-2.09, 3.24, 39.82], [0.48, 9.26, 39.82], [0.48, 9.26, 36.57], [-2.09, 3.24, 36.57], [-2.09, 3.23, 33.32], [0.48, 9.25, 33.32], [-3.51, 3.67, 29.98], [-2.07, 3.24, 30.06], [2.98, 4.48, 46.64], [1.54, 4.9, 46.64], [1.55, 4.92, 43.25], [3.0, 4.5, 43.25], [3.0, 4.49, 39.82], [1.55, 4.9, 39.82], [1.55, 4.9, 36.57], [3.0, 4.49, 36.57], [3.0, 4.47, 33.32], [1.55, 4.89, 33.32], [1.57, 4.91, 30.03], [3.02, 4.49, 30.04], [-3.91, 5.1, 46.64], [-1.34, 11.12, 46.64], [-5.34, 5.54, 43.25], [-3.89, 5.12, 43.25], [-3.89, 5.11, 39.82], [-1.32, 11.13, 39.82], [-1.33, 11.13, 36.57], [-3.9, 5.11, 36.57], [-3.89, 5.09, 33.32], [-1.32, 11.11, 33.32], [-5.32, 5.53, 30.01], [-3.88, 5.12, 30.03], [-1.36, 5.73, 46.64], [-2.81, 6.14, 46.64], [-2.8, 6.16, 43.25], [-1.35, 5.75, 43.25], [-1.35, 5.73, 39.82], [-2.8, 6.15, 39.82], [-2.8, 6.15, 36.57], [-1.35, 5.74, 36.57], [-1.35, 5.72, 33.31], [-2.8, 6.13, 33.31], [-2.78, 6.15, 30.04], [-1.34, 5.74, 30.09], [-0.3, 1.37, 46.64], [2.27, 7.39, 46.64], [-1.73, 1.8, 43.25], [-0.28, 1.39, 43.25], [-0.28, 1.38, 39.82], [2.29, 7.39, 39.82], [2.28, 7.4, 36.57], [-0.29, 1.38, 36.57], [-0.28, 1.36, 33.32], [2.29, 7.38, 33.32], [-1.72, 1.8, 30.04], [-0.26, 1.39, 30.02], [-3.17, 7.6, 46.64], [0.8, 2.4, 46.64], [0.82, 2.42, 43.25], [-3.15, 7.62, 43.25], [-3.15, 7.6, 39.82], [0.81, 2.41, 39.82], [0.81, 2.41, 36.57], [-3.16, 7.6, 36.57], [-3.16, 7.59, 33.32], [0.81, 2.39, 33.32], [0.83, 2.42, 30.08], [-3.14, 7.61, 30.05], [0.44, 3.86, 46.64], [-1.01, 4.27, 46.64], [-0.99, 4.29, 43.25], [0.46, 3.88, 43.25], [0.46, 3.87, 39.82], [-0.99, 4.28, 39.82], [-1.0, 4.28, 36.57], [0.45, 3.87, 36.57], [0.46, 3.85, 33.32], [-0.99, 4.26, 33.32], [-0.98, 4.28, 30.09], [0.47, 3.87, 30.08]], "largest_force_eV_per_A": 0.146}, "notes_on_the_results": {"warnings": ["In the slab of BN, the elements' potentials have shifted from the bulk's by amounts that differ by 0.39 eV, and their mean places its edges."]}, "run_times": ["structure search with the learned potential PET-MAD and D3 (196 atoms): 677 s on 16 vCPUs (AMD EPYC).", "r²SCAN+rVV10 potentials and edges of a bulk crystal in our DFT code, 2 runs (4 to 11 atoms): 3 to 6 s each on 16 vCPUs (AMD EPYC).", "HSE06 band edges of a bulk crystal in our DFT code, 2 runs (4 to 11 atoms): 4 to 8 s each on 16 vCPUs (AMD EPYC).", "r²SCAN+rVV10 relaxation of a slab in our DFT code, 3 runs (88 to 196 atoms): 66 to 772 s each on 16 vCPUs (Intel Xeon).", "r²SCAN+rVV10 single point of a slab in our DFT code, 3 runs (88 to 196 atoms): 47 to 293 s each on 16 vCPUs (Intel Xeon)."]}